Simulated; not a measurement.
{"material": "Pnma PtSi(011) on P6₃/mmc BaNiO₃(10-10)", "family": "metals on semiconductors and insulators", "design": {"substrate": "BaNiO3", "film": "PtSi", "fit": 1}, "method": "One abrupt interface between two stoichiometric slabs in vacuum, at 0 K, with the film strained to the substrate. Indices are on the axes of each space group's standard setting. Each crystal was relaxed beforehand in r²SCAN+rVV10 in VASP. The learned potential PET-MAD ranked its faces and endings, and with D3 chose the arrangement, and but for magnetic metals and some other magnets set the film's thinning and inner displacements and each slab's far face, which DFT holds as they are. r²SCAN+rVV10 in our DFT code (PAW, 480 eV, dipole correction) relaxed up to 6 Å on each side of the interface, and the same atoms of each slab alone, for up to three pairs of endings. The values are those of the pair with the highest work of separation less the cost of its two cuts, which is the potential's less what the bare slabs gain in DFT. Band edges are those of the unstrained bulk crystals in HSE06, plus any spin–orbit shift from r²SCAN in VASP, lined up by the atoms' potentials in each slab's middle, and followed to the interface along any field there.", "check_against_measurements": {"summary": "The barriers were compared with published measurements on 249 pairs, whatever face was measured and with a pair's two barriers related by its measured gap, and were 0.45 eV off for electrons and 0.53 for holes (root mean square), with the largest misses on wide gaps. Their differences between two substrates under one metal beat predicting none, though for electrons only narrowly without the gaps of over 5 eV, but those between two metals on one substrate didn't: they were 0.44 eV off against 0.38, though 70% of those measured at 0.2 eV or more had the right sign. The works were compared with those of 62 pairs, mostly from liquid drops on ceramics or glass and then raised by 28% (the median by which the solid metals' calculated surface energies exceed their liquids' measured surface tensions), and were 0.76 J/m² too high on average, most of all on nitrides, SiC and diamond, and their differences were worse than predicting none (1.04 against 0.54 J/m²). The dipole is unchecked. Where two metals' barriers were calculated to differ by 0.65 eV or more, the measured difference was typically a third of that, so a ranking of metals is the calculation's, and may not hold in real contacts. The 25 electron barriers that were calculated at 0.6 eV or less, with 1.5 eV or more for holes, were 0.5 eV too low on average. About a fifth of the library was added after this comparison: most of its magnets, ordered alloys and semimetals, every crystal of over 24 atoms, and those with Pr, Nd or a noble gas. Eleven electron barriers with those metals, seven of them Cr's, were then 0.77 eV off, or 0.43 without Cr on BN, which was 2.2 eV too low. Three more were stopped unfinished.", "properties": {"electron barrier": {"bar": "missed, with an error in a change of substrate of 0.63 eV, against a bar of 0.40 and 1.31 for predicting no change", "least_change_taken_as_resolved": "0.65 eV"}, "hole barrier": {"bar": "missed, with an error in a change of substrate of 0.80 eV, against a bar of 0.40 and 1.71 for predicting no change", "least_change_taken_as_resolved": "0.8 eV"}}, "failed": {"a barrier's change between two metals on one substrate": "an error of 0.44 eV, against a bar of 0.40 and 0.38 for predicting no change", "work of separation": "an error in a change of 1.04 J/m², against a bar of 0.45 and 0.54 for predicting no change"}}, "known_limit": "Against measurements of liquid metals on crystals with a gap, this method's works of separation did worse than predicting no change. They are those of ideal, clean faces, and can be many times the measured ones, above all on diamond, SiC and nitrides.", "warnings": ["Nothing tests how far the two crystals would react in time, or whether this interface could be grown. Other faces, endings or oxygen contents can give very different values."], "caution": "Some of these results are doubtful; see the notes after them.", "substrate": {"formula": "BaNiO3", "space_group": "P6_3/mmc", "lattice_lengths_A": [5.616, 5.616, 4.764], "face": "(10-10)", "cells_in_the_ending": 1, "outer_planes_before_relaxing": "BaO, O₂ at 0.9 Å, Ni₂ at 1.6 Å, O₂ at 2.3 Å", "on_the_relaxed_bare_face": "each element's outermost atom lies at a depth of 0.0 Å for O, 0.0 Å for Ba and 1.4 Å for Ni", "hse06_gap_eV": 3.2, "r2scan_rvv10_gap_without_spin_orbit_coupling_eV": 1.62, "spin_orbit_coupling_included": true, "bare_ionisation_energy_eV": 5.3, "bare_electron_affinity_eV": 2.1}, "film": {"formula": "PtSi", "space_group": "Pnma", "lattice_lengths_A": [5.611, 3.606, 5.932], "face": "(011)", "cells_in_the_ending": 1, "outer_planes_before_relaxing": "Si₂, Pt₂ at 0.9 Å, Pt₂ at 1.2 Å, Si₂ at 2.1 Å", "on_the_relaxed_bare_face": "each element's outermost atom lies at a depth of 0.0 Å for Si and 0.9 Å for Pt", "note": "The lattice lengths are the unstrained crystal's, and the bare levels the strained film's.", "bare_work_function_eV": 5.03}, "fit": "2 cells of PtSi(011) on 3 of BaNiO₃(10-10), with [100] along [1-210], in 80.2 Å² and 214 atoms; the film is strained by +2.9% and +0.1% in the plane and −1.1% along its normal", "values": {"electron_barrier_eV": 0.55, "hole_barrier_eV": 2.64, "work_of_separation_J_per_m2": 2.29, "shortest_distance_across_A": 1.59, "interface_dipole_eV": 2.38}, "standard_errors": {}, "definitions": {"electron_barrier_eV": "The substrate's conduction edge less the Fermi level.", "hole_barrier_eV": "The Fermi level less the substrate's valence edge.", "work_of_separation_J_per_m2": "The energy to part the interface into two relaxed slabs, with the film still strained.", "shortest_distance_across_A": "The shortest distance between an atom of the substrate and one of the film.", "interface_dipole_eV": "How far joining raises the film's levels against the substrate's, from where a common vacuum level puts them."}, "search": ["the learned potential PET-MAD, with D3's dispersion, relaxed 32 placings, and has a work of separation of 2.47 J/m² for this one", "BaNiO₃ ends, before relaxing and in one cell of its face, in BaO, O₂ at 0.9 Å, Ni₂ at 1.6 Å, O₂ at 2.3 Å", "PtSi ends, before relaxing and in one cell of its face, in Si₂, Pt₂ at 0.9 Å, Pt₂ at 1.2 Å, Si₂ at 2.1 Å"], "other_endings": [], "bonding": "shortest distance across 1.59 Å (Si–O, the film's atom first); contacts within 1.17 times their covalent radii and 0.7 Å of both atoms' shortest: Si–O 7.5 per nm² at 1.59–1.77 Å, Pt–O 1.2 per nm² at 2.33 Å, Pt–Ba 8.7 per nm² at 3.30–3.99 Å, Si–Ba 1.2 per nm² at 3.75 Å", "structure": {"cell_A": [[0.0, 5.616, 0.0], [-14.291, 0.0, 0.0], [0.0, 0.0, 50.4]], "symbols": "Ba O O O Ni Ni O O O Ba Ba O O O Ni Ni O O O Ba Ba O O O Ni Ni O O O Ba Ba O O O Ni Ni O O O Ba Ba O O O Ni Ni O O O Ba Ba O O O Ni Ni O O O Ba Ba O O O Ni Ni O O O Ba Ba O O O Ni Ni O O O Ba Ba O O O Ni Ni O O O Ba Ba O O O Ni Ni O O O Ba Ba O O O Ni Ni O O O Ba Ba O O O Ni Ni O O O Ba Ba O O O Ni Ni O O O Ba Ba O O O Ni Ni O O O Ba Ba O O O Ni Ni O O O Ba Si Si Pt Pt Pt Pt Si Si Si Si Pt Pt Pt Pt Si Si Si Si Pt Pt Pt Pt Si Si Si Si Pt Pt Pt Pt Si Si Si Si Pt Pt Pt Pt Si Si Si Si Pt Pt Pt Pt Si Si Si Si Pt Pt Pt Pt Si Si Si Si Pt Pt Pt Pt Si Si", "substrate_atoms": 150, "positions_from_the_learned_potential_A": [[-5.96, 2.81, 7.57], [-5.95, 0.0, 7.56], [-8.33, 4.34, 8.29], [-8.33, 1.27, 8.29], [-7.15, 0.0, 8.98], [-9.52, 0.0, 8.98], [-5.95, 1.26, 9.71], [-5.95, 4.36, 9.71], [-8.33, 0.0, 10.44], [-8.34, 2.81, 10.68], [-5.95, 5.62, 12.28], [-5.95, 2.81, 12.46], [-8.34, 1.56, 13.18], [-8.34, 4.06, 13.18], [-7.15, 2.81, 13.9], [-9.53, 2.81, 13.9], [-5.95, 4.06, 14.62], [-5.95, 1.56, 14.62], [-8.34, 2.81, 15.34], [-8.34, 0.0, 15.52], [-5.95, 2.81, 17.14], [-5.95, 5.62, 17.32], [-8.34, 4.37, 18.04], [-8.34, 1.25, 18.04], [-7.15, 5.62, 18.76], [-9.53, 5.62, 18.76], [-5.95, 1.25, 19.49], [-5.95, 4.37, 19.49], [-8.34, 5.62, 20.21], [-8.34, 2.81, 20.39], [-5.95, 5.62, 22.01], [-5.95, 2.81, 22.19], [-8.34, 1.56, 22.91], [-8.34, 4.06, 22.91], [-7.15, 2.81, 23.63], [-9.53, 2.81, 23.63], [-5.95, 4.06, 24.35], [-5.95, 1.56, 24.35], [-8.34, 2.81, 25.07], [-8.42, 0.01, 25.22], [-5.94, 2.95, 26.7], [-5.95, 0.03, 26.89], [-8.23, 4.6, 27.91], [-8.54, 1.48, 27.99], [-7.1, 0.37, 28.25], [-9.56, 0.08, 28.68], [-5.89, 1.55, 28.93], [-5.91, 4.42, 30.61], [-8.73, 0.27, 30.45], [-8.23, 3.03, 30.02], [-1.19, 2.81, 7.57], [-1.19, 0.0, 7.56], [-3.57, 4.34, 8.29], [-3.57, 1.27, 8.29], [-2.39, 0.0, 8.98], [-4.75, 0.0, 8.98], [-1.19, 1.26, 9.71], [-1.19, 4.36, 9.71], [-3.57, 0.0, 10.44], [-3.58, 2.81, 10.68], [-1.19, 5.62, 12.28], [-1.19, 2.81, 12.46], [-3.57, 1.56, 13.18], [-3.57, 4.06, 13.18], [-2.38, 2.81, 13.9], [-4.76, 2.81, 13.9], [-1.19, 4.06, 14.62], [-1.19, 1.56, 14.62], [-3.57, 2.81, 15.34], [-3.57, 0.0, 15.52], [-1.19, 2.81, 17.14], [-1.19, 5.62, 17.32], [-3.57, 4.37, 18.04], [-3.57, 1.25, 18.04], [-2.38, 5.62, 18.76], [-4.76, 5.62, 18.76], [-1.19, 1.25, 19.49], [-1.19, 4.37, 19.49], [-3.57, 5.62, 20.21], [-3.57, 2.81, 20.39], [-1.19, 5.62, 22.01], [-1.19, 2.81, 22.19], [-3.57, 1.56, 22.91], [-3.57, 4.06, 22.91], [-2.38, 2.81, 23.63], [-4.76, 2.81, 23.63], [-1.19, 4.06, 24.35], [-1.19, 1.56, 24.35], [-3.57, 2.81, 25.07], [-3.53, 5.61, 25.22], [-1.12, 2.73, 26.79], [-1.15, 5.44, 27.27], [-3.8, 4.38, 27.86], [-3.26, 1.33, 27.89], [-2.37, 5.53, 28.61], [-4.77, 0.25, 28.26], [-0.98, 1.23, 31.07], [-1.25, 4.35, 29.69], [-3.2, 0.04, 30.36], [-3.78, 2.81, 30.04], [-10.72, 2.81, 7.57], [-10.72, 0.0, 7.56], [-13.1, 4.34, 8.29], [-13.1, 1.27, 8.29], [-11.91, 0.0, 8.98], [-14.28, 0.0, 8.98], [-10.71, 1.26, 9.71], [-10.71, 4.36, 9.71], [-13.1, 0.0, 10.44], [-13.1, 2.81, 10.68], [-10.72, 5.62, 12.28], [-10.72, 2.81, 12.46], [-13.1, 1.56, 13.18], [-13.1, 4.06, 13.18], [-11.91, 2.81, 13.9], [0.0, 2.81, 13.9], [-10.72, 4.06, 14.62], [-10.72, 1.56, 14.62], [-13.1, 2.81, 15.34], [-13.1, 0.0, 15.52], [-10.72, 2.81, 17.14], [-10.72, 5.62, 17.32], [-13.1, 4.37, 18.04], [-13.1, 1.25, 18.04], [-11.91, 5.62, 18.76], [0.0, 5.62, 18.76], [-10.72, 1.25, 19.49], [-10.72, 4.37, 19.49], [-13.1, 5.62, 20.21], [-13.1, 2.81, 20.39], [-10.72, 5.62, 22.01], [-10.72, 2.81, 22.19], [-13.1, 1.56, 22.91], [-13.1, 4.06, 22.91], [-11.91, 2.81, 23.63], [0.0, 2.81, 23.63], [-10.72, 4.06, 24.35], [-10.72, 1.56, 24.35], [-13.1, 2.81, 25.07], [-13.04, 5.57, 25.27], [-10.7, 2.79, 26.88], [-10.69, 5.58, 27.16], [-12.97, 4.06, 27.89], [-13.19, 0.99, 27.91], [-11.89, 5.43, 28.58], [-0.0, 5.39, 28.67], [-10.88, 1.2, 29.28], [-10.61, 4.28, 29.26], [-13.03, 5.3, 30.32], [-12.95, 2.56, 30.03], [-11.06, 3.14, 42.82], [-7.48, 2.32, 42.84], [-12.52, 1.33, 42.05], [-8.94, 4.13, 42.05], [-9.56, 1.37, 41.84], [-13.13, 4.09, 41.85], [-11.04, 5.17, 41.14], [-7.46, 0.29, 41.14], [-9.28, 3.08, 39.94], [-12.85, 2.37, 39.94], [-10.76, 1.32, 39.09], [-7.18, 4.12, 39.09], [-7.78, 1.29, 38.88], [-11.35, 4.16, 38.87], [-9.23, 5.12, 38.01], [-12.82, 0.31, 38.02], [-7.47, 3.09, 36.92], [-11.05, 2.33, 36.9], [-8.95, 1.33, 36.09], [-12.49, 4.1, 36.04], [-13.11, 1.3, 35.83], [-9.51, 4.12, 35.84], [-7.4, 5.22, 35.1], [-11.01, 0.23, 34.99], [-12.91, 3.16, 33.77], [-9.32, 2.29, 33.81], [-14.29, 1.34, 33.13], [-10.84, 4.17, 32.96], [-11.32, 1.33, 32.91], [-7.88, 4.07, 33.13], [-12.88, 5.28, 31.96], [-9.21, 0.2, 31.99], [-3.91, 3.14, 42.82], [-0.34, 2.32, 42.84], [-5.38, 1.33, 42.05], [-1.8, 4.13, 42.05], [-2.41, 1.37, 41.84], [-5.99, 4.09, 41.85], [-3.89, 5.17, 41.14], [-0.32, 0.29, 41.14], [-2.14, 3.08, 39.94], [-5.71, 2.37, 39.94], [-3.61, 1.32, 39.09], [-0.04, 4.12, 39.09], [-0.63, 1.29, 38.88], [-4.2, 4.16, 38.87], [-2.09, 5.12, 38.01], [-5.68, 0.31, 38.02], [-0.3, 3.1, 36.9], [-3.87, 2.35, 36.91], [-1.79, 1.33, 36.08], [-5.35, 4.13, 36.12], [-5.92, 1.34, 35.88], [-2.32, 4.12, 35.83], [-0.27, 5.2, 34.95], [-3.82, 0.25, 35.0], [-5.75, 3.1, 33.85], [-2.2, 2.29, 33.74], [-7.22, 1.21, 33.13], [-3.71, 4.17, 33.21], [-4.34, 1.35, 33.02], [-0.74, 4.17, 32.89], [-5.71, 5.12, 32.02], [-1.72, 5.38, 31.03]], "relaxed_positions_A": [[-5.96, 2.81, 7.57], [-5.95, 0.0, 7.56], [-8.33, 4.34, 8.29], [-8.33, 1.27, 8.29], [-7.15, 0.0, 8.98], [-9.52, 0.0, 8.98], [-5.95, 1.26, 9.71], [-5.95, 4.36, 9.71], [-8.33, 0.0, 10.44], [-8.34, 2.81, 10.68], [-5.95, 5.62, 12.28], [-5.95, 2.81, 12.46], [-8.34, 1.56, 13.18], [-8.34, 4.06, 13.18], [-7.15, 2.81, 13.9], [-9.53, 2.81, 13.9], [-5.95, 4.06, 14.62], [-5.95, 1.56, 14.62], [-8.34, 2.81, 15.34], [-8.34, 0.0, 15.52], [-5.95, 2.81, 17.14], [-5.95, 5.62, 17.32], [-8.34, 4.37, 18.04], [-8.34, 1.25, 18.04], [-7.15, 5.62, 18.76], [-9.53, 5.62, 18.76], [-5.95, 1.25, 19.49], [-5.95, 4.37, 19.49], [-8.34, 5.62, 20.21], [-8.34, 2.81, 20.39], [-5.95, 5.62, 22.01], [-5.95, 2.81, 22.19], [-8.34, 1.56, 22.91], [-8.34, 4.06, 22.91], [-7.15, 2.81, 23.63], [-9.53, 2.81, 23.63], [-5.95, 4.06, 24.35], [-5.95, 1.56, 24.35], [-8.34, 2.81, 25.07], [-8.4, 0.02, 25.28], [-5.94, 2.96, 26.75], [-5.89, 0.09, 26.91], [-8.2, 4.6, 27.91], [-8.54, 1.47, 27.95], [-7.08, 0.36, 28.31], [-9.57, 0.08, 28.64], [-5.89, 1.56, 28.98], [-5.91, 4.46, 30.59], [-8.73, 0.28, 30.4], [-8.2, 3.01, 30.01], [-1.19, 2.81, 7.57], [-1.19, 0.0, 7.56], [-3.57, 4.34, 8.29], [-3.57, 1.27, 8.29], [-2.39, 0.0, 8.98], [-4.75, 0.0, 8.98], [-1.19, 1.26, 9.71], [-1.19, 4.36, 9.71], [-3.57, 0.0, 10.44], [-3.58, 2.81, 10.68], [-1.19, 5.62, 12.28], [-1.19, 2.81, 12.46], [-3.57, 1.56, 13.18], [-3.57, 4.06, 13.18], [-2.38, 2.81, 13.9], [-4.76, 2.81, 13.9], [-1.19, 4.06, 14.62], [-1.19, 1.56, 14.62], [-3.57, 2.81, 15.34], [-3.57, 0.0, 15.52], [-1.19, 2.81, 17.14], [-1.19, 5.62, 17.32], [-3.57, 4.37, 18.04], [-3.57, 1.25, 18.04], [-2.38, 5.62, 18.76], [-4.76, 5.62, 18.76], [-1.19, 1.25, 19.49], [-1.19, 4.37, 19.49], [-3.57, 5.62, 20.21], [-3.57, 2.81, 20.39], [-1.19, 5.62, 22.01], [-1.19, 2.81, 22.19], [-3.57, 1.56, 22.91], [-3.57, 4.06, 22.91], [-2.38, 2.81, 23.63], [-4.76, 2.81, 23.63], [-1.19, 4.06, 24.35], [-1.19, 1.56, 24.35], [-3.57, 2.81, 25.07], [-3.52, 5.62, 25.28], [-1.08, 2.71, 26.84], [-1.15, 5.44, 27.19], [-3.85, 4.36, 27.84], [-3.25, 1.34, 27.84], [-2.36, 5.53, 28.53], [-4.77, 0.23, 28.33], [-0.99, 1.23, 30.98], [-1.27, 4.35, 29.6], [-3.22, 0.05, 30.27], [-3.76, 2.81, 30.03], [-10.72, 2.81, 7.57], [-10.72, 0.0, 7.56], [-13.1, 4.34, 8.29], [-13.1, 1.27, 8.29], [-11.91, 0.0, 8.98], [-14.28, 0.0, 8.98], [-10.71, 1.26, 9.71], [-10.71, 4.36, 9.71], [-13.1, 0.0, 10.44], [-13.1, 2.81, 10.68], [-10.72, 5.62, 12.28], [-10.72, 2.81, 12.46], [-13.1, 1.56, 13.18], [-13.1, 4.06, 13.18], [-11.91, 2.81, 13.9], [0.0, 2.81, 13.9], [-10.72, 4.06, 14.62], [-10.72, 1.56, 14.62], [-13.1, 2.81, 15.34], [-13.1, 0.0, 15.52], [-10.72, 2.81, 17.14], [-10.72, 5.62, 17.32], [-13.1, 4.37, 18.04], [-13.1, 1.25, 18.04], [-11.91, 5.62, 18.76], [0.0, 5.62, 18.76], [-10.72, 1.25, 19.49], [-10.72, 4.37, 19.49], [-13.1, 5.62, 20.21], [-13.1, 2.81, 20.39], [-10.72, 5.62, 22.01], [-10.72, 2.81, 22.19], [-13.1, 1.56, 22.91], [-13.1, 4.06, 22.91], [-11.91, 2.81, 23.63], [0.0, 2.81, 23.63], [-10.72, 4.06, 24.35], [-10.72, 1.56, 24.35], [-13.1, 2.81, 25.07], [-13.03, 5.56, 25.31], [-10.7, 2.78, 26.91], [-10.67, 5.57, 27.11], [-12.93, 4.03, 27.82], [-13.2, 0.99, 27.88], [-11.9, 5.42, 28.53], [-0.02, 5.41, 28.63], [-10.9, 1.19, 29.25], [-10.61, 4.28, 29.24], [-13.05, 5.29, 30.26], [-12.98, 2.56, 30.0], [-11.08, 3.15, 42.8], [-7.51, 2.33, 42.81], [-12.54, 1.34, 42.03], [-8.97, 4.14, 42.02], [-9.58, 1.38, 41.82], [-13.16, 4.11, 41.82], [-11.06, 5.18, 41.12], [-7.49, 0.3, 41.12], [-9.3, 3.09, 39.91], [-12.87, 2.38, 39.92], [-10.78, 1.34, 39.07], [-7.2, 4.13, 39.07], [-7.8, 1.3, 38.85], [-11.37, 4.17, 38.85], [-9.26, 5.14, 37.99], [-12.84, 0.33, 37.99], [-7.46, 3.12, 36.88], [-11.05, 2.35, 36.86], [-8.94, 1.37, 36.06], [-12.49, 4.08, 36.0], [-13.11, 1.29, 35.8], [-9.52, 4.16, 35.81], [-7.41, 5.24, 35.07], [-11.02, 0.25, 34.95], [-12.93, 3.19, 33.69], [-9.35, 2.28, 33.75], [-14.29, 1.36, 33.08], [-10.84, 4.17, 32.96], [-11.34, 1.31, 32.85], [-7.91, 4.07, 33.12], [-12.93, 5.29, 31.91], [-9.22, 0.18, 31.95], [-3.94, 3.15, 42.8], [-0.36, 2.33, 42.81], [-5.4, 1.34, 42.03], [-1.82, 4.14, 42.02], [-2.44, 1.38, 41.82], [-6.01, 4.11, 41.82], [-3.91, 5.18, 41.12], [-0.34, 0.3, 41.12], [-2.16, 3.09, 39.91], [-5.73, 2.38, 39.92], [-3.64, 1.34, 39.07], [-0.06, 4.13, 39.07], [-0.66, 1.3, 38.85], [-4.23, 4.17, 38.85], [-2.11, 5.14, 37.99], [-5.7, 0.33, 37.99], [-0.3, 3.13, 36.87], [-3.87, 2.36, 36.88], [-1.77, 1.35, 36.11], [-5.36, 4.13, 36.09], [-5.91, 1.35, 35.83], [-2.32, 4.13, 35.8], [-0.3, 5.23, 34.92], [-3.78, 0.28, 34.99], [-5.78, 3.1, 33.8], [-2.2, 2.3, 33.7], [-7.24, 1.2, 33.1], [-3.75, 4.18, 33.23], [-4.35, 1.35, 33.02], [-0.78, 4.21, 32.86], [-5.69, 5.15, 32.0], [-1.73, 5.38, 30.97]], "largest_force_eV_per_A": 0.046}, "notes_on_the_results": {"warnings": ["The joined cell has rearranged, moving an atom of O in BaNiO₃ by 1.8 Å, and another search could end elsewhere.", "The crystals have begun to react or mix, and the values include that. These atoms have lost at least half of their shortest bonds to their own crystal, and are bonded to the other: 4 O of BaNiO₃ (from Ni to Si) and 1 Si of PtSi (from Pt to O)."]}, "run_times": ["structure search with the learned potential PET-MAD and D3 (214 atoms): 386 s on 16 vCPUs (Intel Xeon).", "r²SCAN+rVV10 potentials and edges of a bulk crystal in our DFT code (10 atoms): 5 s on 16 vCPUs (AMD EPYC).", "HSE06 band edges of a bulk crystal in our DFT code (10 atoms): 9 s on 16 vCPUs (AMD EPYC).", "r²SCAN+rVV10 relaxation of a slab in our DFT code, 3 runs (64 to 214 atoms): 140 to 1,368 s each on 16 vCPUs (Intel Xeon).", "r²SCAN+rVV10 single point of a slab in our DFT code, 3 runs (64 to 214 atoms): 85 to 1,274 s each on 16 vCPUs (Intel Xeon)."]}